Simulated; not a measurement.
{"property": "nucleation of a metal on a surface: a small cluster, flat against heaped", "metal": "Pd", "atoms": 6, "substrate": "Mo(110)", "series": ["Pd clusters on Mo(110), by the number of atoms", "Clusters of 6 atoms on Mo(110), by the metal", "Clusters of 6 Pd atoms, by the substrate"], "slab": "The slab was cut from the bulk crystal, and its lowest 48 atoms are held. Its cell has 96 atoms.", "method": "Plane-wave PAW DFT, with a dipole correction, a 3×3 k-mesh and 0.15 eV of Gaussian smearing, from which the energies are extrapolated to none. r²SCAN+rVV10 (cutoff 450 eV) chose the structures. RPBE (420 eV) and PBEsol (420 eV) relaxed those again wherever they give a value, with no wider search. Each of these has its own lattice constant. In the DFT code each final energy had a search for lower electronic states with collinear spins, which doesn't try every magnetic order. There is no spin–orbit, zero-point or thermal term, and no vibrations were calculated. The free atom is in each method's lowest state, which needn't be the real atom's.", "search": "The learned potentials PET-MAD-S v1.6.0 and PET-OMat-S v1.0.0 (with D3) relaxed 200 random, grown and altered starts, and any that split or came within 4.3 Å of its periodic image was dropped. r²SCAN+rVV10 at 450 eV on a 2×2 k-mesh shifted off Γ began to relax 19 of their low structures, and went on with 8, of which 4 had the full settings. A potential also chose some of the relaxations' steps, but every structure here ends on DFT's own forces (at most 0.06 eV/Å, or 0.08 in the other relaxed methods).", "definitions": "A cluster is heaped if an atom sits on top of others, or stands over 1.2 Å above one and clearly further from the slab, so an upright one counts. Any other is called flat, and can be tilted, puckered or even three-dimensional. Either may be a saddle. One under which a bond of the slab has parted counts apart, as reacted. Reactions, alloying and defects weren't searched for. But for their difference, the energies are of the lower of flat and heaped, and a positive binding is a gain.", "known_errors": "This method missed our own marks against measurements. In r²SCAN+rVV10, dimers' binding on metals had a median error of 47% (0.09 eV; always guessing the measured median gives 34%), too strong in 6 of 14, with the right sign in 10 of 11 changes over 0.1 eV. Lone atoms' binding, nearly all on metals, had a median error of 26% (0.53 eV; always guessing the measured median gives 15%), too strong in 21 of 26, with the right sign in 48 of 62 changes over 0.1 eV. Whether the flat cluster of six is the lower gave the observed wetting in 50 of 59 pairs, and wrongly said 'wets' in 9 and 'does not wet' in 0, while guessing that metals alone are wetted gets 50. No nitride, silica or passivated face was among these. A search of twice the effort from another seed, on 25 random pairs of this sort, ended over 0.1 eV lower for 8 of 129 structures and as much higher for 1 (by at most 1.2 eV, or 11% of that one's binding against free atoms). It found 6 forms that the first hadn't, and missed 3. With a denser mesh (and a metal one layer thicker) or a wider sheet, the binding per atom of 12 clusters of four against free atoms moved by at most 0.09 eV (2%). Heaped less flat moved by at most 0.11 eV (10% of its mean size), but for one case whose new search missed the lowest heap, by 2.0 eV.", "doubts": ["Bulk Pd is magnetic in r²SCAN+rVV10 and RPBE, which the real metal isn't."], "energies_eV": {"heaped less flat, for the whole cluster (positive if flat is lower)": {"r²SCAN+rVV10": 1.74, "RPBE": 1.68, "PBEsol": 1.69}, "binding per atom, against lone adatoms": {"r²SCAN+rVV10": 0.16, "RPBE": 0.07, "PBEsol": 0.17}, "binding of the last atom, against a lone adatom": {"r²SCAN+rVV10": 0.21, "RPBE": 0.1, "PBEsol": 0.23}, "energy per atom over the bulk metal": {"r²SCAN+rVV10": -0.53, "RPBE": -0.74, "PBEsol": -0.55}, "binding per atom, against free atoms": {"r²SCAN+rVV10": 4.97, "RPBE": 3.83, "PBEsol": 4.99}, "binding against two clusters, of 4 and 2 atoms": {"r²SCAN+rVV10": 0.32, "RPBE": 0.18, "PBEsol": 0.34}, "binding against two clusters, of 3 and 3 atoms": {"r²SCAN+rVV10": 0.33, "RPBE": 0.19, "PBEsol": 0.35}}, "agreement_on_the_sign": {"heaped less flat, for the whole cluster (positive if flat is lower)": "all 3 methods agree", "binding per atom, against lone adatoms": "all 3 methods agree"}, "structures_in_r²SCAN+rVV10": {"surface_cell_ang": [[10.89, -7.7], [7.26, 10.27]], "flat": {"shape": "a line", "raised_atoms": 0, "distances_between_neighbours_ang": [2.75, 2.75, 2.75, 2.78, 2.78], "each_atom's_nearest_in_the_slab_ang": ["Mo 2.54, Mo 2.59, Mo 2.86", "Mo 2.58, Mo 2.58, Mo 2.88, Mo 2.94", "Mo 2.57, Mo 2.57, Mo 2.90, Mo 2.93", "Mo 2.57, Mo 2.57, Mo 2.90, Mo 2.93", "Mo 2.58, Mo 2.58, Mo 2.88, Mo 2.94", "Mo 2.54, Mo 2.59, Mo 2.86"], "heights_over_the_clean_slab's_highest_atom_but_H_ang": [1.97, 2.0, 2.0, 2.0, 2.0, 1.97], "largest_move_of_a_slab_atom_but_H_ang": 0.15, "bader_charge_e": -3.1, "atoms'_Hirshfeld_moments_muB": [0.0, 0.0, 0.0, 0.0, 0.0, 0.0], "moment_of_the_cell_muB": 0.0, "work_function_eV": 4.35, "binding_within_the_cluster_lifted_off_and_frozen_eV": 5.59, "binding_of_that_frozen_cluster_to_the_slab_eV": 24.2, "distance_to_its_periodic_image_ang": 5.0, "atoms_from_its_middle_ang": ["Pd -2.29 6.51 -0.02", "Pd -1.40 3.88 0.01", "Pd -0.47 1.29 0.01", "Pd 0.47 -1.29 0.01", "Pd 1.40 -3.88 0.01", "Pd 2.29 -6.51 -0.02"], "nearest_slab_atoms_ang": ["Mo 1.32 -7.78 -1.98", "Mo -1.32 7.78 -1.98", "Mo 0.47 2.70 -1.92", "Mo -0.47 -2.70 -1.92", "Mo -1.39 -0.13 -1.93", "Mo 1.39 0.13 -1.93", "Mo -2.30 2.44 -1.93", "Mo 2.30 -2.44 -1.93", "Mo -0.40 5.25 -1.94", "Mo 0.40 -5.25 -1.94", "Mo -3.20 5.02 -1.92", "Mo 3.20 -5.02 -1.92", "Mo 4.07 -7.65 -1.95", "Mo -4.07 7.65 -1.95"]}, "heaped": {"shape": "three-dimensional", "raised_atoms": 1, "distances_between_neighbours_ang": [2.6, 2.6, 2.76, 2.77, 2.77, 2.8, 2.81, 2.82, 2.83], "each_atom's_nearest_in_the_slab_ang": ["Mo 2.49, Mo 2.61", "Mo 2.49, Mo 2.62", "Mo 2.60, Mo 2.61, Mo 2.88", "Mo 3.71", "Mo 2.57, Mo 2.57, Mo 2.87", "Mo 2.54, Mo 2.57, Mo 2.89"], "heights_over_the_clean_slab's_highest_atom_but_H_ang": [2.0, 1.96, 2.08, 3.82, 2.02, 1.97], "largest_move_of_a_slab_atom_but_H_ang": 0.16, "bader_charge_e": -2.44, "atoms'_Hirshfeld_moments_muB": [0.0, 0.0, 0.0, 0.0, 0.0, 0.0], "moment_of_the_cell_muB": 0.0, "work_function_eV": 4.5, "binding_within_the_cluster_lifted_off_and_frozen_eV": 10.34, "binding_of_that_frozen_cluster_to_the_slab_eV": 17.71, "distance_to_its_periodic_image_ang": 7.0, "atoms_from_its_middle_ang": ["Pd -0.31 -1.71 -0.31", "Pd 1.80 1.29 -0.35", "Pd -0.96 1.04 -0.23", "Pd 0.78 -0.21 1.51", "Pd 2.49 -1.43 -0.29", "Pd -3.79 1.01 -0.34"], "nearest_slab_atoms_ang": ["Mo 2.67 2.48 -2.35", "Mo -1.15 -2.88 -2.34", "Mo -4.75 -0.27 -2.30", "Mo -2.75 2.40 -2.23", "Mo 3.53 -0.12 -2.24", "Mo 1.59 -2.85 -2.23", "Mo -0.08 2.43 -2.23", "Mo 0.72 -0.22 -2.20", "Mo -2.02 -0.30 -2.21", "Mo -5.57 2.35 -2.25", "Mo 4.32 -2.74 -2.24"]}}, "lone_adatom": {"binding_against_the_free_atom_eV": {"r²SCAN+rVV10": 4.81, "RPBE": 3.76, "PBEsol": 4.82}, "in_r²SCAN+rVV10": {"each_atom's_nearest_in_the_slab_ang": ["Mo 2.55, Mo 2.55, Mo 2.91, Mo 2.92"], "heights_over_the_clean_slab's_highest_atom_but_H_ang": [1.95], "largest_move_of_a_slab_atom_but_H_ang": 0.08, "bader_charge_e": -0.55, "atoms'_Hirshfeld_moments_muB": [0.0], "moment_of_the_cell_muB": 0.0, "work_function_eV": 4.62}}, "free_atom's_unpaired_electrons": {"r²SCAN+rVV10": 0.0, "RPBE": 0.0, "PBEsol": 0.0}, "bulk_metal_cohesive_energy_eV": {"r²SCAN+rVV10": 4.44, "RPBE": 3.09, "PBEsol": 4.44}, "clean_slab_in_r²SCAN+rVV10": {"work_function_eV": 4.75}, "other_runs": "Those of the lone adatom, the clean slab and the other references are in this pair's record of two atoms, and each smaller cluster's in its own.", "run_times": ["search for a cluster's structures on the learned potential PET-MAD-S v1.6.0 (102 atoms): 487 s on 8 vCPUs (AMD EPYC).", "search for a cluster's structures on the learned potential PET-OMat-S v1.0.0 (102 atoms): 318 s on 8 vCPUs (AMD EPYC).", "r²SCAN+rVV10 points of a first look at a cluster (first steps chosen on PET-MAD-S v1.6.0, corrected to them), in the DFT code, 11 runs (102 atoms): 171 to 453 s each on 8 vCPUs (AMD EPYC, AMD EPYC 9755, Intel Xeon).", "r²SCAN+rVV10 points of a first look at a cluster (first steps chosen on PET-OMat-S v1.0.0, corrected to them), in the DFT code, 8 runs (102 atoms): 168 to 398 s each on 8 vCPUs (AMD EPYC, AMD EPYC 9755, Intel Xeon).", "r²SCAN+rVV10 points that relax a cluster (first steps chosen on PET-MAD-S v1.6.0, corrected to them), in the DFT code, 6 runs (102 atoms): 217 to 645 s each on 8 vCPUs (AMD EPYC 9755).", "r²SCAN+rVV10 points that relax a cluster (first steps chosen on PET-OMat-S v1.0.0, corrected to them), in the DFT code (102 atoms): 406 s on 8 vCPUs (Intel Xeon).", "r²SCAN+rVV10 points that relax a cluster, with the search for lower states (first steps chosen on PET-MAD-S v1.6.0, corrected to them), in the DFT code, 4 runs (102 atoms): 686 to 1,296 s each on 32 vCPUs (AMD EPYC 9755, Intel Xeon).", "RPBE points that relax a cluster, with the search for lower states (first steps chosen on PET-MAD-S v1.6.0, corrected to them), in the DFT code, 2 runs (102 atoms): 615 to 649 s each on 32 vCPUs (AMD EPYC 9755).", "PBEsol points that relax a cluster, with the search for lower states (first steps chosen on PET-MAD-S v1.6.0, corrected to them), in the DFT code, 2 runs (102 atoms): 371 to 437 s each on 32 vCPUs (AMD EPYC 9755, Intel Xeon).", "r²SCAN+rVV10 single points of a cluster lifted off its slab, with the search for lower states, in the DFT code, 2 runs (6 atoms): 360 to 680 s each on 8 vCPUs (AMD EPYC 9755)."]}